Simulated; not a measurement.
{"title": "Ordered monolayers of R–SiMe₂(NMe₂) (R = undec-10-enyl) on β-Si₃N₄(0001) with 6.0 OH and 6.0 NH per nm²", "method": "Plane-wave PAW DFT in VASP 6.6.1, at 0 K with no vibrations. rev-vdW-DF2 relaxed the structures, and r²SCAN+rVV10, optB88-vdW and BEEF-vdW are single points on those. The three vdW-DFs use VASP's recommended PAW datasets at 500 eV, and r²SCAN+rVV10 harder ones at 600 eV. The single points have real-space projectors, a dipole correction and on a metal a finer mesh of k-points than the relaxations. Smearing is Gaussian, of 0.15 eV on a metal and otherwise 0.03, and energies are extrapolated to none. At each density, rigid molecules with extended chains were packed from random starts, the learned potential PET-MAD-S with D3 relaxed and varied the best of those, and DFT relaxed the lowest few. The free molecule is the lowest of up to four conformers, with its chain extended.", "known_errors": "This kind of calculation missed our marks against measured monolayers, each of which was compared at its measured density, or else at the one with the lowest energy per molecule. For 33 layers the change of work function was off by 0.5 to 0.6 eV (69 to 87%, by the functional), mostly too negative, which is about as poor as guessing one value. Only 8 of those were measured from a clean face, and there rev-vdW-DF2 was off by 0.4 eV (56%). The tilts of 22 were off by 23° (109%), mostly too large. The thicknesses of 13 were off by 18%, and the densities of 18 by 19%, both mostly too small. The energies are unchecked. A second, harder search of 55 random layers found a packing over 0.1 eV lower for 3 of them, by up to 0.3 eV (16%). It moved their changes of work function, which depend strongly on the packing, by about 0.14 eV (12%) on average, and by up to 1.6 eV. Finer k-points moved 16 layers' energies by at most 0.02 eV (0.3% on average). The layer is a perfect crystal with at most three molecules in its cell, on a flat face. So small a cell can space the heads unevenly, which overstates a layer's crowding. A real layer has disordered chains, domains and pinholes, and may rebuild the face, as thiolates do on Cu, Ag and Au by binding adatoms. The search started from the stated form of the head, with acidic protons free to move, so another form may be lower. No barrier to forming the layer, or to its falling apart, was calculated. The energies leave out the entropy that a gas loses on binding, and any solvent, so they don't by themselves say which density forms. ", "face": {"name": "β-Si₃N₄(0001) with 6.0 OH and 6.0 NH per nm²", "made": "The slab was cut from the bulk crystal, with five atomic planes. Its lowest layers are held at the bulk's places, and their cut bonds are capped with H. Its top was annealed with the learned potential PET-MAD-S 1.6, and r²SCAN+rVV10 then chose among several forms. It keeps the lattice constants of r²SCAN+rVV10, and was relaxed again in each layer's own cell.", "caveat": "The crystal's own narrow channels run straight through the slab, to its held back. Its lowest empty level lies at its back.", "known_error": "The values are for the face as it was prepared, unless a doubt says otherwise."}, "molecule": {"formula": "C₁₅H₃₃NSi", "smiles": "CN(C)[Si](C)(C)CCCCCCCCCC=C", "R": "undec-10-enyl"}, "equation": "O–H* + R–SiMe₂(NMe₂) → O–SiMe₂R* + HNMe₂", "notation": "* marks what is on the face, and a negative energy is downhill from the clean face and the gas. A tilt is from the face's normal, and the thickness runs from the clean face's highest atom to each molecule's highest, both other than H, and is averaged over the cell's molecules. The change of work function is that of the vacuum level over the face, against that under the slab. It leaves out band bending.", "layers": [{"molecules_per_nm²": 2.0, "area_per_molecule_Å²": 50.0, "molecules_in_the_cell": 1, "k_points": "3×3", "energy_per_area_in_rev-vdW-DF2_eV_per_nm²": -3.0, "tilt_of_each_tail_degrees": [67], "thickness_Å": 7.8, "gauche_bonds_within_the_cell's_tails": 0, "each_molecule's_bonds_to_the_face_Å": ["Si–O 1.68"], "packings_relaxed_with_the_potential": 80, "DFT's_other_packings_above_it_eV_per_molecule": [0.03, 0.05]}], "structure_of_one_layer": {"molecules_per_nm²": 2.0, "cell_Å": [[6.579, 3.798, 0.0], [-6.579, 3.798, 0.0], [0.0, 0.0, 48.0]], "atoms_Å": ["Si 1.52 2.21 2.20 held", "H 1.97 1.46 1.00 held", "Si 3.91 4.01 2.20 held", "H 4.33 4.77 1.00 held", "Si 1.15 5.18 2.20 held", "H 0.28 5.16 1.00 held", "N 2.19 3.80 2.20 held", "N -0.20 2.39 2.20 held", "H -0.66 2.73 1.36 held", "N -1.97 6.22 2.20 held", "H -2.03 5.66 1.36 held", "N -4.41 2.78 2.20 held", "H -3.89 3.00 1.36 held", "Si -1.52 5.39 3.65 held", "Si -3.91 3.59 3.65 held", "Si -1.15 2.42 3.65 held", "N -2.19 3.80 3.65 held", "N 0.20 5.20 3.65 held", "N 1.97 1.37 3.65 held", "N 4.41 4.82 3.65 held", "Si 1.51 2.20 5.11", "Si 3.91 4.00 5.11", "Si 1.15 5.19 5.12", "N 2.19 3.80 5.14", "N -0.22 2.40 5.11", "N -1.96 6.21 5.11", "N -4.39 2.79 5.12", "Si -1.50 5.40 6.59", "Si -3.91 3.60 6.59", "Si -1.16 2.42 6.58", "N -2.19 3.81 6.69", "N 0.22 5.22 6.59", "N 1.93 1.37 6.58", "N 4.40 4.81 6.56", "Si 1.55 2.22 8.05", "Si 3.89 4.04 8.04", "Si 1.13 5.18 8.08", "N 2.19 3.81 8.19", "N -0.17 2.43 8.01", "H -0.48 3.19 8.63", "N -2.01 6.28 7.97", "H -2.17 5.68 8.79", "N -4.39 2.75 8.04", "H -3.58 2.60 8.65", "O 2.03 1.35 9.37", "H -4.67 4.18 9.19", "O 4.35 4.95 9.34", "H -1.30 1.47 9.20", "O 0.15 5.12 9.37", "Si -0.12 5.23 11.03", "C -0.40 7.02 11.50", "C -1.68 4.22 11.30", "C 1.32 4.53 12.02", "C 1.24 3.04 12.37", "C 2.32 2.58 13.34", "C 2.28 1.09 13.65", "C 3.35 0.64 14.64", "C 3.53 -0.88 14.70", "C 4.70 -1.33 15.57", "C 4.94 -2.84 15.52", "C 6.13 -3.30 16.38", "C 6.45 -4.75 16.18", "C 6.49 -5.68 17.15", "H -0.51 7.09 12.59", "H 0.45 7.66 11.21", "H -1.31 7.43 11.03", "H -1.58 3.19 10.94", "H -2.55 4.68 10.81", "H -1.90 4.16 12.38", "H 2.27 4.75 11.50", "H 1.36 5.12 12.96", "H 0.25 2.81 12.81", "H 1.31 2.43 11.44", "H 2.23 3.16 14.28", "H 3.32 2.84 12.93", "H 1.28 0.82 14.04", "H 2.39 0.52 12.71", "H 3.13 1.03 15.65", "H 4.32 1.10 14.36", "H 2.60 -1.35 15.07", "H 3.67 -1.27 13.67", "H 5.62 -0.81 15.23", "H 4.54 -1.01 16.62", "H 4.03 -3.38 15.84", "H 5.11 -3.14 14.47", "H 7.01 -2.69 16.10", "H 5.93 -3.10 17.44", "H 6.65 -5.06 15.15", "H 6.72 -6.72 16.93", "H 6.29 -5.42 18.19"]}, "run_times": ["rev-vdW-DF2 relaxation of a molecule in VASP, with the learned potential PET-MAD-S choosing the steps, 4 runs (50 atoms): 530 to 853 s each on 32 vCPUs (AMD EPYC, Intel Xeon).", "single points of a molecule in VASP, in rev-vdW-DF2, optB88-vdW, BEEF-vdW (50 atoms): 596 s on 32 vCPUs (AMD EPYC).", "single points of a molecule in VASP, in r²SCAN+rVV10 (50 atoms): 603 s on 32 vCPUs (AMD EPYC).", "rev-vdW-DF2 relaxation of a molecule in VASP, with the learned potential PET-MAD-S choosing the steps (10 atoms): 458 s on 8 vCPUs (AMD EPYC).", "single points of a molecule in VASP, in rev-vdW-DF2, optB88-vdW, BEEF-vdW (10 atoms): 708 s on 8 vCPUs (AMD EPYC).", "single points of a molecule in VASP, in r²SCAN+rVV10 (10 atoms): 599 s on 8 vCPUs (AMD EPYC).", "search over packings with the learned potential PET-MAD-S and D3 (90 atoms): 512 s on 16 vCPUs (Intel Xeon).", "rev-vdW-DF2 relaxation in VASP, with the learned potential PET-MAD-S choosing the steps, 3 runs (90 atoms): 347 to 459 s each on 32 vCPUs (AMD EPYC, Intel Xeon).", "rev-vdW-DF2 relaxation in VASP, with the learned potential PET-MAD-S choosing the steps, 2 runs (50 atoms): 571 to 718 s each on 16 vCPUs (AMD EPYC).", "single points in VASP, in rev-vdW-DF2, optB88-vdW, BEEF-vdW (90 atoms): 447 s on 32 vCPUs (Intel Xeon).", "single points in VASP, in r²SCAN+rVV10, 2 runs (50 to 90 atoms): 387 to 565 s each on 32 vCPUs (AMD EPYC, Intel Xeon).", "single points in VASP, in rev-vdW-DF2, with spin (90 atoms): 471 s on 32 vCPUs (Intel Xeon).", "single points in VASP, in rev-vdW-DF2, optB88-vdW, BEEF-vdW (50 atoms): 761 s on 16 vCPUs (AMD EPYC)."]}